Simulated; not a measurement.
{"formula": "Ca5Pd6Si6", "space_group": "Im-3m", "property": "orbital make-up of the electronic states", "method": {"name": "r²SCAN, with Löwdin's projections of the states", "program": "our DFT code", "known_error": "In our tests on 61 crystals, our DFT code and VASP agreed within 0.05 eV on a centre and 1 point on a share nine times in ten, but another choice of orbitals often changes a share by 10 to 60% of itself, and typically moves a centre by 0.1 eV, or by 0.3 for an early metal's d and 0.7 for a metal's p."}, "notes": ["Our DFT code projects the states on free atoms' orbitals, made orthogonal by Löwdin's method, and our own script averages over energy, so counts and shares are approximate.", "A shell's centre is the mean energy of the middle 80% of its filled states, over all its element's atoms, and its marks are the means around their 10% and 90% points. Its count includes its share of the bonds, so a formally empty shell has one too.", "Energies are from the Fermi level, and states are counted down to −12 eV, or −17 for Si 3p. A shell may have gaps between its marks, so its centre is a mean and needn't be a level. Weight in a distant band can pull a mark far out, and the centre too.", "Densities of states are of both spins, and are converged to about 5%, except beside narrow peaks and in dips. Those at the Fermi level are averaged over about 0.1 eV, so beside a steep edge they take in its tail.", "The rest of the states lies in shells that aren't named, such as most elements' outer s, or in no orbital, as between the atoms. Most metals' empty p shells aren't projected on, so their neighbours' counts and shares take in part of that weight.", "The empty d shell of Ca is projected on for the shares, and not for the counts.", "The d shell of Ca is wide enough to take in part of the neighbours' states, so its weight at the Fermi level can be too high."], "values": {"filled_shells": {"Pd 4d": {"electrons_per_atom": 9.4, "centre_eV": -3.76, "lower_mark_eV": -5.5, "upper_mark_eV": -2.3}, "Si 3p": {"electrons_per_atom": 3.3, "centre_eV": -3.02, "lower_mark_eV": -6.2, "upper_mark_eV": -0.8}}, "states_at_the_fermi_level_per_eV_per_atom": 0.32, "mean_states_per_eV_per_atom_in_ranges_from_the_fermi_level": {"−1.5 to 0 eV": 0.43, "−0.3 to 0 eV": 0.3, "0 to 0.3 eV": 0.22, "0 to 1.5 eV": 0.35}, "shares_at_the_fermi_level_percent": {"Si 3p": 40, "Ca 3d": 23, "Pd 4d": 17, "the rest": 20}, "states_at_the_fermi_level_per_eV_per_atom_of_its_element": {"Ca 3d": 0.25, "Pd 4d": 0.15, "Si 3p": 0.36}}, "structure": {"cell": {"a": 8.682}, "sites": [["Ca", "2a", 0, 0, 0], ["Ca", "8c", 0.25, 0.25, 0.25], ["Pd", "12d", 0.25, 0, 0.5], ["Si", "12e", 0.3573, 0, 0]], "relaxed_in": "r²SCAN", "starting_structure": "a guess, made by putting other elements into another crystal's structure, and relaxing or resizing it with learned potentials"}, "ground_state": {"method": "r²SCAN", "program": "our DFT code", "energy_above_hull_meV_per_atom": 0, "magnetic_order": "none"}, "notes_on_the_results": {"notes": ["Within 1.5 eV of the Fermi level the density of states, per eV and atom and averaged over about 0.1 eV, is highest (0.98) at −1.40 eV. It stays above half of that from −1.73 to −1.12 eV, which reaches beyond those 1.5 eV. Within 1.5 eV of the Fermi level it is lowest (0.13) at +0.40 eV."]}, "run_times": {"this_property": ["Our DFT code, r²SCAN single point with density of states, 2 runs (17 atoms, 6×6×6 k-mesh, 11×11×11 k-mesh for the density of states): 15 to 17 s each on 16 vCPUs (AMD EPYC).", "Of these, the runs added for the analysis of the shells (methods run: r²SCAN) used 4.0 vCPU-minutes.", "Of these, the runs added for the analysis of the Fermi level (methods run: r²SCAN) used 4.5 vCPU-minutes.", "A calculation may also rest on runs that weren't added for it."]}}